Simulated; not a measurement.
{"series": "Adsorption of trimethylsilyl compounds, Me3SiX, on fluorinated anatase TiO₂(101), with 5.2 terminal F and 5.2 bridging F per nm²", "what_changes": "the group X", "about": "These values are gathered from the members' own records, and the series may have further members that aren't given here. A pair of members is compared in the methods that have both. The methods disagree on it if two put it in opposite orders, each by more than any stated margin, and it's otherwise too close to tell if one is within that margin. Signs are counted likewise. A percentage is null where the mean size is within the margin. Agreement between methods doesn't show that they're right.", "quantities": [{"quantity": "adsorption energy, in eV", "methods_and_checks": ["Plane-wave PAW DFT, with one adsorbate in a periodic slab's cell. A learned potential proposed the poses, r²SCAN+rVV10 relaxed the best, and the other functionals took its lowest structure, which they relaxed again on metals and left as it was elsewhere, so another form may be lower in them. Each value is for the lowest structure found in which the adsorbate stays whole, counted from the clean slab and the free adsorbate, and is negative for binding. A member that reacted in every start, or in effect in its lowest structure, is missing. Reactions weren't searched for and no barrier was calculated, so a member with no remark on a lower product may be only metastable too. Members can also differ in their cell, as each one's coverage shows, and unlike surfaces in their slab's thickness and in how fully they're ended."], "members": [{"member": "SiHMe3", "note": "0.9 per nm²; no bond to the surface; the search also met a lower product of a reaction, at -1.63 eV in r²SCAN+rVV10; that product may have a partly filled band, so its energy may depend more than usual on the coverage; its class is unchecked against measurements; its own record has a doubt", "r²SCAN+rVV10": -0.38, "rev-vdW-DF2": -0.29, "RPBE-D3": -0.4, "HSE06-D3": -0.48, "ωB97M-V": -0.41}, {"member": "SiMe4", "note": "0.9 per nm²; no bond to the surface; its class is unchecked against measurements", "r²SCAN+rVV10": -0.35, "rev-vdW-DF2": -0.29, "RPBE-D3": -0.38, "HSE06-D3": -0.45, "ωB97M-V": -0.36}, {"member": "SiMe3Cl", "note": "0.9 per nm²; no bond to the surface; its class is unchecked against measurements", "r²SCAN+rVV10": -0.39, "rev-vdW-DF2": -0.31, "RPBE-D3": -0.38, "HSE06-D3": -0.48, "ωB97M-V": -0.4}, {"member": "SiMe3(NMe2)", "note": "0.9 per nm²; no bond to the surface; its class is unchecked against measurements; its own record has a doubt", "r²SCAN+rVV10": -0.87, "rev-vdW-DF2": -0.82, "RPBE-D3": -0.86, "HSE06-D3": -0.62}, {"member": "SiMe3(NHSiMe3)", "note": "0.9 per nm²; hydrogen-bonded; its class is unchecked against measurements; its own record has a doubt", "r²SCAN+rVV10": -0.7, "rev-vdW-DF2": -0.68, "RPBE-D3": -0.77, "HSE06-D3": -0.67}], "agreement": {"margin": 0.05, "all methods": {"on_each_member's_sign": {"agree": 5, "disagree": 0}, "on_each_pair's_order": {"agree": 6, "disagree": 0, "too_close_to_tell": 4}}, "rev-vdW-DF2 against r²SCAN+rVV10": {"on_each_member's_sign": {"agree": 5, "disagree": 0}, "on_each_pair's_order": {"agree": 7, "disagree": 0, "too_close_to_tell": 3}, "mean_difference": 0.06, "mean_absolute_difference_as_percent_of_the_mean_size": 11.2, "mean_absolute_difference_in_changes_between_members_as_percent_of_their_mean_size": 12.5}, "RPBE-D3 against r²SCAN+rVV10": {"on_each_member's_sign": {"agree": 5, "disagree": 0}, "on_each_pair's_order": {"agree": 7, "disagree": 0, "too_close_to_tell": 3}, "mean_difference": -0.02, "mean_absolute_difference_as_percent_of_the_mean_size": 5.2, "mean_absolute_difference_in_changes_between_members_as_percent_of_their_mean_size": 14.7}, "HSE06-D3 against r²SCAN+rVV10": {"on_each_member's_sign": {"agree": 5, "disagree": 0}, "on_each_pair's_order": {"agree": 6, "disagree": 0, "too_close_to_tell": 4}, "mean_difference": -0.002, "mean_absolute_difference_as_percent_of_the_mean_size": 21.2, "mean_absolute_difference_in_changes_between_members_as_percent_of_their_mean_size": 61.0}, "ωB97M-V against r²SCAN+rVV10": {"on_each_member's_sign": {"agree": 3, "disagree": 0}, "on_each_pair's_order": {"agree": 0, "disagree": 0, "too_close_to_tell": 3}, "mean_difference": -0.0167, "mean_absolute_difference_as_percent_of_the_mean_size": 4.5, "mean_absolute_difference_in_changes_between_members_as_percent_of_their_mean_size": null}}}]}